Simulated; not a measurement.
{"formula": "Pb3AtBr5", "space_group": "C2/m", "property": "orbital make-up of the electronic states", "method": {"name": "r²SCAN+rVV10, with Löwdin's projections of the states", "program": "our DFT code", "known_error": "In our tests on 61 crystals, our DFT code and VASP agreed within 0.05 eV on a centre and 1 point on a share nine times in ten, but another choice of orbitals often changes a share by 10 to 60% of itself, and typically moves a centre by 0.1 eV, or by 0.3 for an early metal's d and 0.7 for a metal's p."}, "notes": ["Our DFT code projects the states on free atoms' orbitals, made orthogonal by Löwdin's method, and our own script averages over energy, so counts and shares are approximate.", "A shell's centre is the mean energy of the middle 80% of its filled states, over all its element's atoms, and its marks are the means around their 10% and 90% points. Its count includes its share of the bonds, so a formally empty shell has one too.", "Energies are from the valence-band top, and states are counted down to −17 eV. A shell may have gaps between its marks, so its centre is a mean and needn't be a level. Weight in a distant band can pull a mark far out, and the centre too.", "The shares of the highest filled and the lowest empty state are means over any states that are degenerate with them. Those within 0.3 eV can differ, since a flatter band nearby can outweigh that state.", "The rest of the states lies in shells that aren't named, such as most elements' outer s, or in no orbital, as between the atoms.", "These states are calculated without spin–orbit coupling, which would split At 6p, Br 4p and Pb 6p.", "The remaining notes are on the crystal's structure and ground state.", "Nearly all the compounds of At from which the hull is built are copies of like elements' compounds, so a missing competing phase is likelier than usual.", "Spin–orbit coupling, left out unless a result names it, is strong in At. In our r²SCAN tests it raised four astatides' formation energies by 0.2 eV per At atom, lowered KAtF₄'s by as much, and narrowed the astatides' gaps by up to 0.9 eV.", "Without spin–orbit coupling, the gap in r²SCAN+rVV10 of a halide of Tl or Pb is typically about 10% too narrow.", "With spin–orbit coupling a gap in r²SCAN+rVV10 is usually too narrow, so it needn't be nearer the real one than the gap without."], "structure": {"cell": {"a": 13.889, "b": 9.878, "c": 11.208, "beta": 113.58}, "sites": [["Pb", "2a", 0, 0, 0], ["Pb", "2c", 0, 0, 0.5], ["Pb", "4i", 0.3289, 0, 0.8311], ["Pb", "4i", 0.3563, 0, 0.3189], ["At", "4i", 0.1226, 0, 0.3134], ["Br", "4g", 0, 0.3058, 0], ["Br", "4i", 0.2291, 0, 0.0242], ["Br", "4i", 0.4099, 0, 0.6113], ["Br", "8j", 0.1553, 0.1972, 0.6845]], "relaxed_in": "r²SCAN+rVV10", "starting_structure": "a guess, made by putting other elements into another crystal's structure, with its cell estimated from like compounds, by learned potentials and a fit to DFT's volumes"}, "values": {"filled_shells": {"Pb 6s": {"electrons_per_atom": 2.0, "centre_eV": -6.93, "lower_mark_eV": -8.3, "upper_mark_eV": -1.2}, "Pb 6p": {"electrons_per_atom": 1.4, "centre_eV": null, "lower_mark_eV": null, "upper_mark_eV": -1.7}, "At 6p": {"electrons_per_atom": 5.2, "centre_eV": -1.1, "lower_mark_eV": -3.2, "upper_mark_eV": -0.3}, "Br 4p": {"electrons_per_atom": 5.4, "centre_eV": -2.0, "lower_mark_eV": -3.6, "upper_mark_eV": -1.0}}, "shares_within_0.3_eV_of_the_valence_band_top_percent": {"At 6p": 58, "Br 4p": 25, "Pb 6s": 14, "Pb 6p": 2, "the rest": 1}, "shares_within_0.3_eV_of_the_conduction_band_bottom_percent": {"Pb 6p": 84, "Br 4p": 3, "At 6p": 1, "the rest": 12}, "shares_of_the_highest_filled_state_percent": {"At 6p": 58, "Br 4p": 25, "Pb 6s": 17, "the rest": 1}, "shares_of_the_lowest_empty_state_percent": {"Pb 6p": 88, "Br 4p": 1, "the rest": 12}}, "ground_state": {"method": "r²SCAN+rVV10", "program": "our DFT code", "energy_above_hull_meV_per_atom": 74, "magnetic_order": "none"}, "notes_on_the_results": {"notes": ["Part of Pb 6p lies far down, among the s bands, which pull its lower mark down to −14.0 eV, and can pull its centre too, which comes out at −3.89 eV, so neither is given as a value."]}, "run_times": {"this_property": ["Our DFT code, r²SCAN+rVV10 single point with density of states (18 atoms, 48 k-points, 294-point k-mesh for the density of states): 42 s on 16 vCPUs (AMD EPYC)."]}}